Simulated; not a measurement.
{"property": "local vibrational modes of a defect", "host": "rutile SnO₂", "formula": "SnO2", "defect": "N on a site of O paired with Nb on a site of Sn", "symbol": "N_O–Nb_Sn", "charge": "0", "space_group_of_the_host": "P4_2/mnm", "series": ["Local modes of N on a site of O paired with another defect, in rutile SnO₂", "Local modes of N_O–Nb_Sn in rutile SnO₂, by charge", "Local modes of N_O–Nb_Sn(0) across hosts"], "method": "Every value is calculated by DFT, and not measured, in the plane-wave PAW program VASP 6.6.1, and is in the meta-GGA r²SCAN unless it's under another method's name. The cell has 72 sites, on the lattice of r²SCAN in our DFT code, with one mean-value k-point, a cutoff of 500 eV and the PAW files N_GW_new, Nb_sv_GW, O_GW_new and Sn_d. Each run began with a rough one in PBEsol. The form and spin that it starts from were the lowest at this charge in HSE06, in a search of many sites, shapes and spins in our DFT code, on an earlier build, in which this charge is stable for some Fermi levels. That leaves out states whose carrier spreads into the host's bands. Such a search misses a lower form in about 4% of cases. r²SCAN relaxed that start, and moved the light atom (N#1) by ±0.02 Å along three axes. The other force constants began as the perfect supercell's in r²SCAN, with guessed springs for new bonds. Those that a local mode needs were then calculated, by further moves along it, until at least 95% of it lay along calculated moves. That analysis is by our own code. To compare methods, the screened hybrid HSE06 and the GGAs PBEsol and RPBE were each set to relax the defect in that cell, and to move it there along the highest of those modes, up to three (only the highest of a degenerate set), allowing for a small change in their shape. All keep that one lattice. Each method's own would change its values. There is no dispersion term, spin–orbit coupling, temperature or zero-point expansion of the lattice.", "lab_check": "For modes of heavier atoms, r²SCAN passed a check against 45 measured lines in semiconductors, with none in an oxide. It found no mode for one. Its harmonic values of the rest were 2.0% off on average and 9% at worst, and its changes between defects in one host were 8% off, with the right sign in 269 of the 270 that were over 3%. HSE06 was about 2% off, and PBEsol and RPBE 3 to 4% too low. Over both H and heavier atoms, 45 isotope shifts were 4.6% off. Most of the measured lines were read in abstracts, reviews and tables, and no mode in a gap of the host's bands was among them.", "known_error": "In 95 defects in oxides, nitrides and other crystals with wide gaps, a cell of about twice this size changed local modes by 0.5% on average and 2.6% at most, but for one that relaxed otherwise. A 2×2×2 k-mesh changed those of about 120 defects by 0.2% on average and 3% at most. Harder PAW files at 950 eV changed 115 defects' modes by 0.5% on average and 7% at most. Moving every atom changed three defects' by at most 0.2%. A mode near a band's edge can count as local in one cell and not in another, and one can be missed if it's weakly localised, above all in a gap, or if it lies mostly on a displaced neighbour. Under 1,000 cm⁻¹ HSE06's values, which come from its forces, are now and then rough. ", "definitions": "A local mode here lies outside the perfect crystal's phonon bands (over 1% above their top, or in a gap and 2.5% clear of them), and has at least 30% of its kinetic energy on the light atoms and their neighbours. The defect's other atoms may have modes of their own, which are given apart, and only where they were calculated and lie over 2% above the bands. The point group is that of the atoms within about 3 Å of the defect, to 0.05 Å. Modes that it makes degenerate are given as one, at their mean, since the cell's shape and its k-points can split them, and can lower the point group too. Wavenumbers are harmonic unless they're called anharmonic, and are for each element's commonest isotope. Whether a mode shows in infrared absorption or Raman scattering isn't calculated. A light atom's force constants and own wavenumbers are with every other atom held, along its three principal axes, and aren't lines of a spectrum. Its quartiles are those of the wavenumbers among which its kinetic energy along that axis is shared once all atoms move. Inside the host's bands these are rough, since they rest mostly on the perfect crystal's force constants, and are no sharp lines. A small v is a vacancy.", "notes": ["The perfect host's force constants were calculated with the PAW file Sn_d_GW in place of Sn_d."], "structure_in_r²SCAN": {"shape": "One Nb lies on a 6-fold site of Sn, with 1 N at 1.86 Å and 5 O at 2.02 to 2.19 Å. One N lies on a 3-fold site of O, with 1 Nb at 1.86 Å, 2 Sn at 2.08 to 2.11 Å and 1 O at 2.63 Å. Those two atoms are 1.86 Å apart.", "point_group": "Cs", "atoms_Å": {"N#1": "0.000 0.000 0.000", "Nb#2": "0.843 0.856 1.424", "Sn#3": "-1.476 -1.458 -0.078", "Sn#4": "0.895 0.909 -1.677"}, "largest_force_left_eV/Å": 0.003}, "electrons_in_r²SCAN": {"net_spin_μB": 0, "least_gap_within_one_spin_at_the_k_point_eV": 2.87, "energies_of_other_net_spins_above_it_unrelaxed_eV": {"2 μB": 2.85}}, "top_of_the_host's_phonon_bands_in_r²SCAN": "774 cm⁻¹, from the force constants of a perfect cell of 120 sites. Those lack the long-range field of the longest longitudinal optical waves, which may lie higher, or in a gap. Without that field a gap among the optical bands can also close, and a mode in it then isn't listed.", "local_modes": [{"r²SCAN_wavenumber_cm⁻¹": 892, "degeneracy": 1, "lies": "15% above the host's phonon bands", "motion": "It mainly stretches Nb#2–N#1.", "shares_of_its_kinetic_energy": {"N#1": 0.78, "Nb#2": 0.04}, "moves_for_a_longest_of_1": {"N#1": "-0.58 -0.58 -0.56", "Nb#2": "0.04 0.04 0.07"}, "changes_of_bonds_with_those_moves": {"N#1–Nb#2": 1.05, "N#1–Sn#3": -0.87}, "direction_of_N#1's_move": "56° from the c axis", "isotopes_in_r²SCAN": [{"change": "¹⁵N in place of ¹⁴N at N#1", "wavenumber_cm⁻¹": 868, "shift_cm⁻¹": -23.2}], "by_method_cm⁻¹": {"r²SCAN": 892, "HSE06": 904, "PBEsol": 871, "RPBE": 885}, "methods'_range_as_%_of_their_mean": 3.7}], "light_atoms_in_r²SCAN": [{"atom": "N#1", "neighbours_Å": {"Nb#2": 1.863, "Sn#3": 2.076, "Sn#4": 2.107}, "principal_axes": [{"axis": "-0.59 -0.59 -0.54", "force_constant_eV/Å²": 35.3, "own_wavenumber_cm⁻¹": 828, "quartiles_cm⁻¹": [890, 890, 890]}, {"axis": "-0.39 -0.38 0.84", "force_constant_eV/Å²": 16.7, "own_wavenumber_cm⁻¹": 570, "quartiles_cm⁻¹": [520, 560, 640]}, {"axis": "-0.71 0.71 0.00", "force_constant_eV/Å²": 6.41, "own_wavenumber_cm⁻¹": 353, "quartiles_cm⁻¹": [290, 330, 390]}]}], "bonds_by_method_Å": {"N#1–Nb#2": {"r²SCAN": 1.863, "HSE06": 1.851, "PBEsol": 1.871, "RPBE": 1.868}}, "host_crystal": {"primitive_cell_Å": ["0.0000 0.0000 3.2007", "4.7596 0.0000 0.0000", "0.0000 4.7596 0.0000"], "supercell_matrices": {"72 sites": [[-3, 0, 0], [1, -2, 0], [0, 1, 2]]}}, "run_times": ["r²SCAN relaxation, force constants and local modes, in VASP, in the small cell (72 atoms): 1,618 s on 16 vCPUs (AMD EPYC).", "HSE06 relaxation and displacements, in VASP, in the small cell (72 atoms): 2,056 s on 32 vCPUs (Intel Xeon).", "PBEsol relaxation and displacements, in VASP, in the small cell (72 atoms): 345 s on 16 vCPUs (Intel Xeon).", "RPBE relaxation and displacements, in VASP, in the small cell (72 atoms): 341 s on 16 vCPUs (AMD EPYC).", "r²SCAN single point at another spin, in VASP, in the small cell (72 atoms): 303 s on 16 vCPUs (AMD EPYC)."]}